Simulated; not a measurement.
{"series": "Paramagnetic pairs with an interstitial Na in silicon, at the charge 0", "what_changes": "its partner (a small v is a vacancy)", "about": "These values are gathered from the members' own records, and the series may have further members that aren't given here. A pair of members is compared in the methods that have both. The methods disagree on it if two put it in opposite orders, each by more than any stated margin, and it's otherwise too close to tell if one is within that margin. Signs are counted likewise. A percentage is null where the mean size is within the margin. Agreement between methods doesn't show that they're right.", "quantities": [{"quantity": "the principal hyperfine coupling of ²⁹Si, for the shell and along the axis where it's largest in HSE06, in MHz", "methods_and_checks": ["These are calculated by DFT in VASP, in HSE06, a dielectric-dependent PBE0, r²SCAN and PBEsol, all at HSE06's static structure, with no spin–orbit coupling. Even in the hybrids, a small isotropic part can be off by tens of per cent or more for that reason, as each record's tests on radicals show. Each cell has one k-point. For the same spin density a coupling goes as 1/S. Against measured couplings, HSE06's median error in size was 7% for nuclei other than transition-metal guests' own, which passed our check, and 39% for those, which missed it: d³ and d⁵ ions were too small, and the d⁷ and d⁸ ions of Co, Ni and Cu too large."], "members": [{"member": "Pt_Si, S = 1/2", "note": "another state is close; the PAW file's error in its metal's a is large. In PBEsol this coupling differs between the one k-point and a mesh by 24% of the larger.", "HSE06": -111.0, "DD-PBE0": -93.3, "r²SCAN": -103.0, "PBEsol": -68.1}, {"member": "Zn_Si, S = 1/2", "note": "its spin is spread widely. In PBEsol this coupling differs between the one k-point and a mesh by 17% of the larger.", "HSE06": -186.0, "DD-PBE0": -147.0, "r²SCAN": -166.0, "PBEsol": -117.0}], "agreement": {"margin": 1.0, "all methods": {"on_each_member's_sign": {"agree": 2, "disagree": 0}, "on_each_pair's_order": {"agree": 1, "disagree": 0}}, "DD-PBE0 against HSE06": {"on_each_member's_sign": {"agree": 2, "disagree": 0}, "on_each_pair's_order": {"agree": 1, "disagree": 0}, "mean_difference": 28.4, "mean_absolute_difference_as_percent_of_the_mean_size": 19.1, "mean_absolute_difference_in_changes_between_members_as_percent_of_their_mean_size": 28.4}, "r²SCAN against HSE06": {"on_each_member's_sign": {"agree": 2, "disagree": 0}, "on_each_pair's_order": {"agree": 1, "disagree": 0}, "mean_difference": 14.0, "mean_absolute_difference_as_percent_of_the_mean_size": 9.4, "mean_absolute_difference_in_changes_between_members_as_percent_of_their_mean_size": 16.0}, "PBEsol against HSE06": {"on_each_member's_sign": {"agree": 2, "disagree": 0}, "on_each_pair's_order": {"agree": 1, "disagree": 0}, "mean_difference": 56.0, "mean_absolute_difference_as_percent_of_the_mean_size": 37.7, "mean_absolute_difference_in_changes_between_members_as_percent_of_their_mean_size": 34.8}}}]}